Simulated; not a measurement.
{"formula": "FrRbH2", "space_group": "P4/mmm", "property": "Bader charges", "method": {"name": "r²SCAN+rVV10, with Bader's analysis of the density", "program": "our DFT code", "known_error": "In our tests on over 100 crystals, our DFT code's and VASP's mean charges of an element differed by 0.01 e in the median, and by about 0.3 e at most, in perchlorates, where our DFT code's match a calculation with all the electrons."}, "notes": ["A Bader charge is not an oxidation state: in a salt it's usually smaller, and in an alloy it also counts how the atoms share the space.", "Our own script averages the atoms' charges, and gives any maximum of the density on a bond between two like atoms of a non-metal or metalloid to those atoms.", "The values leave out spin–orbit coupling.", "The remaining notes are on the crystal's structure and ground state.", "Nearly all the compounds of Fr from which the hull is built are copies of like elements' compounds, so a missing competing phase is likelier than usual.", "The gap in r²SCAN+rVV10 is typically 20 to 30% too narrow, by our tests."], "structure": {"cell": {"a": 4.395, "c": 6.248}, "sites": [["Fr", "1a", 0, 0, 0], ["Rb", "1d", 0.5, 0.5, 0.5], ["H", "1b", 0, 0, 0.5], ["H", "1c", 0.5, 0.5, 0]], "relaxed_in": "r²SCAN+rVV10", "starting_structure": "a guess, made by putting other elements into another crystal's structure, with its cell estimated from like compounds, by learned potentials and a fit to DFT's volumes"}, "values": {"mean_charges_e": {"Fr": 0.74, "Rb": 0.79, "H": -0.77}, "mean_basin_volumes_Å3": {"Fr": 46.2, "Rb": 33.3, "H": 20.6}}, "ground_state": {"method": "r²SCAN+rVV10", "program": "our DFT code", "energy_above_hull_meV_per_atom": 25, "magnetic_order": "none"}, "run_times": {"this_property": ["Our DFT code, r²SCAN+rVV10 single point with Bader charges (4 atoms, 294 k-points): 10 s on 4 vCPUs (Intel Xeon)."]}}